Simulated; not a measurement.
{"formula": "LaSbO3", "space_group": "P2_1/m", "property": "band gap", "method": {"name": "HSE06, without phonons or spin–orbit coupling, but for the values that name the coupling", "program": "dft", "known_error": "In our tests on 31 oxides and halides of Zn, Cd, Ga, In, Ge, Sn or Sb, HSE06's gap was nearly always narrower than the measured one, by 0.55 eV on average."}, "notes": ["The change that spin–orbit coupling makes to the gap is from HSE06 made self-consistent with it.", "Coordinates of k are in the reciprocal axes of the conventional cell."], "structure": {"cell": {"a": 4.205, "b": 5.453, "c": 6.91, "beta": 100.34}, "sites": [["La", "2e", 0.2029, 0.25, 0.3489], ["Sb", "2e", 0.3625, 0.25, 0.8578], ["O", "2e", 0.8439, 0.25, 0.8217], ["O", "4f", 0.2943, 0.5025, 0.6511]], "relaxed_in": "r²SCAN+rVV10", "starting_structure": "a guess, made by putting other elements into another crystal's structure, and relaxing or resizing it with learned potentials"}, "values": {"band_gap_eV": 2.31, "gap_type": "indirect", "valence_top_at": "zone-boundary point k = (0.5, 0, 0)", "conduction_bottom_at": "zone-boundary point k = (0.5, 0, −0.5)", "least_direct_gap_eV": 2.36, "least_direct_gap_at": "zone-boundary point k = (0.5, 0, −0.5)", "band_gap_with_spin_orbit_eV": 2.31, "least_direct_gap_with_spin_orbit_eV": 2.36}, "ground_state": {"method": "r²SCAN+rVV10", "program": "dft", "energy_above_hull_meV_per_atom": 73, "band_gap_eV": 1.78, "band_gap_with_spin_orbit_eV": 1.77, "magnetic_order": "none"}, "run_times": {"this_property": ["HSE06 single point with band energies, 2 runs (10 atoms, bands at 1 k-point): 8 s (24 k-points) and 12 s (72 k-points) on 16 vCPUs (AMD EPYC).", "HSE06+SOC single point with band energies (10 atoms, 24 k-points, bands at 1 k-point): 50 s on 16 vCPUs (AMD EPYC).", "Together these used 19 vCPU-minutes."]}}